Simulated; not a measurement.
{"material": "P-3m1 GeSb₄Te₇(0001) on Fm-3m MnSe(100)", "family": "junctions of semiconductors and insulators", "design": {"substrate": "MnSe", "film": "GeSb4Te7", "fit": 1}, "method": "Our DFT code. r²SCAN+rVV10 with PAW at 480 eV and a dipole correction, on two stoichiometric slabs that meet at one interface, in vacuum. A metal's slab is about 12 Å thick, and another's about 18 to 22 Å, or less in the densest crystals. The learned potential PET-MAD, with D3, thins the strained film, relaxes each slab's far face, and searches the placings of a few stored endings. It moves a magnetic metal, and some other magnets, only as a whole, and those thin as a usual metal does. For up to three pairs of endings, DFT then relaxes up to 6 Å on each side of the interface, with the rest of the film rigid, and the same atoms of each slab alone. The values are those of the pair with the highest work of separation less the cost of its two cuts, which is the potential's less what the bare slabs gain in DFT. Band edges are the unstrained bulk crystals' in HSE06, plus spin–orbit shifts from r²SCAN in VASP where an element is as heavy as Cu (in a magnet, only with Se, Br, Te or I). They are lined up by the atoms' potentials in each slab's middle, and followed to the interface along any field there. Where a metal's carriers enter r²SCAN's own bands, they are read just behind the relaxed atoms. The crystals were relaxed once beforehand in VASP's r²SCAN+rVV10, and PET-MAD ranked their faces.", "check_against_measurements": {"summary": "The valence offsets were compared with published measurements on 103 pairs, whatever face was measured, and the conduction offsets on 40, many of them derived from measured gaps. They were 0.91 and 0.93 eV off (root mean square). Half of the valence offsets were within 0.38 eV, but 19 missed by over 1 eV, and the worst by 3.9 eV. Sorted afterwards, those with a face that is said to be made neutral by a partly filled plane, or with a warning of a field, did no better than predicting no change, and those with a gap of over 6 eV were about 1.2 eV off. The work and the dipole are unchecked. About a fifth of the library was added after this comparison: most of its magnets, ordered alloys and semimetals, every crystal of over 24 atoms, and those with Pr, Nd or a noble gas.", "properties": {"valence offset": {"bar": "missed, with a mean error in a change of 0.92 eV, against a bar of 0.35 and 1.76 for predicting no change", "least_change_taken_as_resolved": "0.95 eV"}, "conduction offset": {"bar": "missed, with a mean error in a change of 0.70 eV, against a bar of 0.35 and 1.42 for predicting no change", "least_change_taken_as_resolved": "0.95 eV"}}}, "known_limit": "Our DFT code often warns that a k-mesh, which is shifted off Γ, lacks the crystal's symmetry. For 107 bulk crystals with that warning, the HSE06 gaps were within 0.1 eV of VASP's. Its effect on the slabs is untested.", "no_result": "The band edges of bulk GeSb₄Te₇ couldn't be calculated, so no DFT was run on the interface. The electrons did not reach self-consistency.", "run_times": ["structure search with the learned potential PET-MAD and D3 (228 atoms): 246 s on 16 vCPUs (AMD EPYC).", "r²SCAN+rVV10 potentials and edges of a bulk crystal in our DFT code, 2 runs (4 to 12 atoms): 10 to 17 s each on 16 vCPUs (AMD EPYC).", "HSE06 band edges of a bulk crystal in our DFT code, 2 runs (4 to 12 atoms): 18 to 36 s each on 16 vCPUs (AMD EPYC)."]}